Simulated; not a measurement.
{"formula": "Y2Ni5C3", "space_group": "P4/mbm", "property": "Bader charges", "method": {"name": "r²SCAN, with Bader's analysis of the density", "program": "our DFT code", "known_error": "In our tests on over 100 crystals, our DFT code's and VASP's mean charges of an element differed by 0.01 e in the median, and by about 0.3 e at most, in perchlorates, where our DFT code's match a calculation with all the electrons."}, "notes": ["Sites are numbered by element in the order of the structure's list, and are given only where an element's atoms differ by 0.05 e or more.", "A Bader charge is not an oxidation state: in a salt it's usually smaller, and in an alloy it also counts how the atoms share the space.", "Our own script averages the atoms' charges, and gives any maximum of the density on a bond between two like atoms of a non-metal or metalloid to those atoms.", "Electrons between the atoms, as in an electride, count as an atom's unless the density has a maximum there."], "values": {"mean_charges_e": {"Y": 1.8, "Ni": -0.14, "C": -0.97}, "charges_of_unlike_sites_e": {"Ni1": -0.08, "Ni2": -0.16, "C1": -1.14, "C2": -0.88}, "mean_basin_volumes_Å3": {"Y": 14.3, "Ni": 13.7, "C": 9.9}}, "structure": {"cell": {"a": 8.159, "c": 3.818}, "sites": [["Y", "4g", 0.1564, 0.6564, 0], ["Ni", "2a", 0, 0, 0], ["Ni", "8j", 0.0782, 0.2118, 0.5], ["C", "2b", 0, 0, 0.5], ["C", "4h", 0.4408, 0.9408, 0.5]], "relaxed_in": "r²SCAN", "starting_structure": "a guess, made by putting other elements into another crystal's structure, and relaxing or resizing it with learned potentials"}, "ground_state": {"method": "r²SCAN", "program": "our DFT code", "energy_above_hull_meV_per_atom": 0, "magnetic_order": "none"}, "run_times": {"this_property": ["Our DFT code, r²SCAN single point with Bader charges (20 atoms, 350 k-points): 29 s on 16 vCPUs (AMD EPYC)."]}}